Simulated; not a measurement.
{"formula": "La3Zn2Sb3O14", "space_group": "R-3m", "property": "Bader charges", "method": {"name": "r²SCAN, with Bader's analysis of the density", "program": "our DFT code", "known_error": "In our tests on over 100 crystals, our DFT code's and VASP's mean charges of an element differed by 0.01 e in the median, and by about 0.3 e at most, in perchlorates, where our DFT code's match a calculation with all the electrons."}, "notes": ["Sites are numbered by element in the order of the structure's list, and are given only where an element's atoms differ by 0.05 e or more.", "A Bader charge is not an oxidation state: in a salt it's usually smaller, and in an alloy it also counts how the atoms share the space.", "Our own script averages the atoms' charges, and gives any maximum of the density on a bond between two like atoms of a non-metal or metalloid to those atoms.", "The values leave out spin–orbit coupling.", "The remaining notes are on the crystal's structure and ground state.", "The gap in r²SCAN is typically 20 to 30% too narrow, by our tests."], "structure": {"cell": {"a": 7.55, "c": 17.551}, "sites": [["La", "9d", 0.5, 0, 0.5], ["Zn", "3a", 0, 0, 0], ["Zn", "3b", 0, 0, 0.5], ["Sb", "9e", 0.5, 0, 0], ["O", "6c", 0, 0, 0.1073], ["O", "18h", 0.1296, 0.8704, 0.6871], ["O", "18h", 0.1442, 0.8558, 0.4428]], "relaxed_in": "r²SCAN", "starting_structure": "a guess, made by putting other elements into another crystal's structure, and relaxing or resizing it with learned potentials"}, "values": {"mean_charges_e": {"La": 2.19, "Zn": 1.38, "Sb": 3.08, "O": -1.33}, "charges_of_unlike_sites_e": {"Zn1": 1.34, "Zn2": 1.41}, "mean_basin_volumes_Å3": {"La": 17.8, "Zn": 10.1, "Sb": 9.0, "O": 13.4}}, "ground_state": {"method": "r²SCAN", "program": "our DFT code", "energy_above_hull_meV_per_atom": 0, "magnetic_order": "none"}, "run_times": {"this_property": ["Our DFT code, r²SCAN single point with Bader charges (22 atoms, 5×5×5 k-mesh): 27 s on 4 vCPUs (AMD EPYC)."]}}